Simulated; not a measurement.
{"formula": "Cs2TlGdF6", "space_group": "Fm-3m", "property": "magnetic ground state among collinear orders", "method": {"name": "r²SCAN", "program": "dft", "known_error": "On compounds whose moments are Gd's in our tests, it told rightly whether a magnet has a net moment or is an antiferromagnet in 74 of 88, and gave a net moment to 14 of the 68 antiferromagnets. Its competing phases and elements may have used any of our builds. Put on one zero, their energies agreed within 0.13 meV per atom in nine of ten, but about one magnetic run in fifty ended in another state."}, "notes": ["The moments are spins alone, and a site's is that within a sphere whose radius is about 0.4 of its atom's shortest bond.", "The values with spin–orbit coupling rest on a further run, with no atom moved and the spins started along c. All the others leave it out.", "Without spin–orbit coupling, the gap in r²SCAN of a halide of Tl or Pb is typically about 10% too narrow.", "With spin–orbit coupling a gap in r²SCAN is usually too narrow, so it needn't be nearer the real one than the gap without."], "caution": "Some of these results are doubtful; see the notes after them.", "values": {"magnetic_order": "ferromagnetic", "kind_of_order_is_decided_in_this_method": false, "net_moment_μB_per_formula_unit": 7.0, "magnetisation_T": 0.35, "site_moments_μB": {"Gd": 6.83}, "with_spin_orbit": {"sizes_of_spin_moments_μB": {"Gd": 6.8}, "net_spin_moment_μB_per_formula_unit": 6.97}, "without_it_on_the_same_k_points": {"sizes_of_spin_moments_μB": {"Gd": 6.83}, "net_spin_moment_μB_per_formula_unit": 7.0}, "list_of_orders": [{"order": "spins opposed in half of the Gd–Gd pairs at 6.88 Å", "energy_meV_per_magnetic_atom": -0.1}, {"order": "spins opposed in 2/3 of the Gd–Gd pairs at 6.88 Å", "energy_meV_per_magnetic_atom": 0.0}, {"order": "parallel spins", "energy_meV_per_magnetic_atom": 0}]}, "structure": {"cell": {"a": 9.724}, "sites": [["Cs", "8c", 0.25, 0.25, 0.25], ["Tl", "4a", 0, 0, 0], ["Gd", "4b", 0.5, 0.5, 0.5], ["F", "24e", 0.273, 0, 0]], "relaxed_in": "r²SCAN", "starting_structure": "a guess, made by putting other elements into another crystal's structure, and relaxing or resizing it with learned potentials"}, "ground_state": {"method": "r²SCAN", "program": "dft", "energy_above_hull_meV_per_atom": 36}, "notes_on_the_results": {"notes": ["By their coarse meshes of k-points, the list's energies can be several meV off.", "The lowest orders that were compared lie within 1 meV per magnetic atom of each other, so in this method the crystal would order only below about 10 K, if at all, unless other pairs of spins couple more strongly.", "The magnetic order is undecided, since the lowest states are too close to rank with confidence. One of them has opposed spins and no net moment, and the values are for another.", "This is the lowest state found from three collinear starts. The list's distances and energies, per Gd, are from rougher runs with fewer k-points, on the structure relaxed from parallel spins. With the full k-points, and relaxed only where that promised a gain, the best other state lies within 0.1 meV per Gd of it. The gap depends on the order: in r²SCAN and on the same k-points, another state, with opposed spins and no net moment, has a gap that is 0.07 eV wider."]}}